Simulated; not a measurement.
{"property": "nucleation of a metal on a surface: a small cluster, flat against heaped", "metal": "Bi", "atoms": 5, "substrate": "bare Ge(100), with buckled dimers (p(2×2))", "series": ["Bi clusters on bare Ge(100), with buckled dimers (p(2×2)), by the number of atoms", "Clusters of 5 atoms on bare Ge(100), with buckled dimers (p(2×2)), by the metal", "Clusters of 5 Bi atoms, by the substrate"], "slab": "The slab was cut from the bulk crystal, with 7 atomic layers and an H-capped back. The lowest 2 layers and their H are held. Its cell has 72 atoms. The p(2×2) buckling stands in for the real face's closely related c(4×2).", "method": "Plane-wave PAW DFT, with a dipole correction, a 2×2 k-mesh shifted off Γ and 0.03 eV of Gaussian smearing, from which the energies are extrapolated to none. r²SCAN+rVV10 (cutoff 510 eV) chose the structures. PBEsol (510 eV) and rev-vdW-DF2 (510 eV) relaxed those again wherever they give a value, with no wider search. All are on r²SCAN+rVV10's lattice. In the DFT code each final energy had a search for lower electronic states with collinear spins, which doesn't try every magnetic order. There is no spin–orbit, zero-point or thermal term, and no vibrations were calculated. The free atom is in each method's lowest state, which needn't be the real atom's.", "search": "The learned potentials PET-MAD-S v1.6.0 and PET-OMat-S v1.0.0 (with D3) and a third one relaxed 510 random, grown and altered starts, and any that split or came within 4.3 Å of its periodic image was dropped. r²SCAN+rVV10 at 450 eV on a 1×1 k-mesh shifted off Γ began to relax 25 of their low structures, and went on with 5, of which 2 had the full settings. A potential also chose some of the relaxations' steps, but every structure here ends on DFT's own forces (at most 0.06 eV/Å, or 0.08 in the other relaxed methods). In rev-vdW-DF2 the lone adatom is a lower one, at another site or spin than the one that is printed, from a separate search for its diffusion in the same cell. The clusters had no such search, so that is left out of the agreement on the binding's sign.", "definitions": "A cluster is heaped if an atom sits on top of others, or stands over 1.2 Å above one and clearly further from the slab, so an upright one counts. Any other is called flat, and can be tilted, puckered or even three-dimensional. Either may be a saddle. One under which a bond of the slab has parted counts apart, as reacted. Reactions, alloying and defects weren't searched for. But for their difference, the energies are of the lower of flat and heaped, and a positive binding is a gain.", "known_errors": "This method missed our own marks against measurements. In r²SCAN+rVV10, dimers' binding on metals had a median error of 47% (0.09 eV; always guessing the measured median gives 34%), too strong in 6 of 14, with the right sign in 10 of 11 changes over 0.1 eV. Lone atoms' binding, nearly all on metals, had a median error of 26% (0.53 eV; always guessing the measured median gives 15%), too strong in 21 of 26, with the right sign in 48 of 62 changes over 0.1 eV. Whether the flat cluster of six is the lower gave the observed wetting in 50 of 59 pairs, and wrongly said 'wets' in 9 and 'does not wet' in 0, while guessing that metals alone are wetted gets 50. No nitride, silica or passivated face was among these. A search of twice the effort from another seed, on 25 random pairs of this sort, ended over 0.1 eV lower for 8 of 129 structures and as much higher for 1 (by at most 1.2 eV, or 11% of that one's binding against free atoms). It found 6 forms that the first hadn't, and missed 3. With a denser mesh (and a metal one layer thicker) or a wider sheet, the binding per atom of 12 clusters of four against free atoms moved by at most 0.09 eV (2%). Heaped less flat moved by at most 0.11 eV (10% of its mean size), but for one case whose new search missed the lowest heap, by 2.0 eV.", "doubts": ["Some of these results are doubtful; see the notes after them."], "energies_eV": {"heaped less flat, for the whole cluster (positive if flat is lower)": {"r²SCAN+rVV10": 0.31, "PBEsol": 0.33, "rev-vdW-DF2": 0.3}, "binding per atom, against lone adatoms": {"r²SCAN+rVV10": 0.5, "PBEsol": 0.48, "rev-vdW-DF2": 0.35}, "binding of the last atom, against a lone adatom": {"r²SCAN+rVV10": 0.15, "PBEsol": 0.06, "rev-vdW-DF2": 0.03}, "binding per atom, against free atoms": {"r²SCAN+rVV10": 2.84, "PBEsol": 3.1, "rev-vdW-DF2": 2.97}, "binding against two clusters, of 3 and 2 atoms": {"r²SCAN+rVV10": -0.09, "PBEsol": -0.13, "rev-vdW-DF2": 0.03}}, "agreement_on_the_sign": {"heaped less flat, for the whole cluster (positive if flat is lower)": "all 3 methods agree", "binding per atom, against lone adatoms": "all 2 methods agree"}, "structures_in_r²SCAN+rVV10": {"surface_cell_ang": [[11.31, 0.0], [0.0, 11.31]], "flat": {"shape": "planar", "raised_atoms": 0, "distances_between_neighbours_ang": [2.98, 3.02, 3.07, 3.09, 3.87], "each_atom's_nearest_in_the_slab_ang": ["Ge 2.82, Ge 2.88", "Ge 2.77", "Ge 2.71", "Ge 2.72", "Ge 2.76"], "heights_over_the_clean_slab's_highest_atom_but_H_ang": [1.81, 2.26, 1.9, 2.04, 2.1], "largest_move_of_a_slab_atom_but_H_ang": 0.58, "bader_charge_e": 0.36, "atoms'_Hirshfeld_moments_muB": [0.0, 0.0, 0.7, 0.1, -0.1], "moment_of_the_cell_muB": 1.0, "highest_filled_and_lowest_empty_level_on_the_mesh_from_the_vacuum_eV": [-4.59, -3.91], "binding_within_the_cluster_lifted_off_and_frozen_eV": 6.64, "binding_of_that_frozen_cluster_to_the_slab_eV": 7.59, "distance_to_its_periodic_image_ang": 6.5, "atoms_from_its_middle_ang": ["Bi -3.04 2.73 -0.21", "Bi -1.67 0.02 0.24", "Bi 0.71 -3.01 -0.12", "Bi 1.03 1.33 0.02", "Bi 2.97 -1.08 0.08"], "nearest_slab_atoms_ang": ["Ge 1.46 -4.34 -2.37", "Ge 0.49 2.16 -2.51", "Ge 4.14 -1.54 -2.39", "Ge -2.33 -0.46 -2.42", "Ge -4.07 1.34 -2.44", "Ge -1.42 3.81 -2.33"]}, "heaped": {"shape": "three-dimensional", "raised_atoms": 1, "distances_between_neighbours_ang": [2.97, 2.97, 3.03, 3.03, 3.03], "each_atom's_nearest_in_the_slab_ang": ["Ge 2.71", "Ge 4.18", "Ge 2.72", "Ge 2.77", "Ge 2.76"], "heights_over_the_clean_slab's_highest_atom_but_H_ang": [2.04, 3.51, 2.04, 2.28, 2.29], "largest_move_of_a_slab_atom_but_H_ang": 0.49, "bader_charge_e": 0.24, "atoms'_Hirshfeld_moments_muB": [0.0, 0.8, 0.0, 0.0, 0.0], "moment_of_the_cell_muB": 1.0, "highest_filled_and_lowest_empty_level_on_the_mesh_from_the_vacuum_eV": [-4.64, -3.92], "binding_within_the_cluster_lifted_off_and_frozen_eV": 7.64, "binding_of_that_frozen_cluster_to_the_slab_eV": 6.28, "distance_to_its_periodic_image_ang": 6.6, "atoms_from_its_middle_ang": ["Bi -0.97 2.29 -0.39", "Bi 1.49 1.48 1.08", "Bi 2.29 -0.98 -0.39", "Bi -2.48 -0.32 -0.16", "Bi -0.33 -2.47 -0.14"], "nearest_slab_atoms_ang": ["Ge 0.07 1.80 -2.85", "Ge 1.89 0.05 -2.87", "Ge -0.91 -2.62 -2.84", "Ge -2.72 -0.89 -2.86"]}}, "lone_adatom": {"binding_against_the_free_atom_eV": {"r²SCAN+rVV10": 2.35, "PBEsol": 2.62, "rev-vdW-DF2": 2.61}, "in_r²SCAN+rVV10": {"each_atom's_nearest_in_the_slab_ang": ["Ge 2.74, Ge 2.77, Ge 2.80"], "heights_over_the_clean_slab's_highest_atom_but_H_ang": [0.8], "largest_move_of_a_slab_atom_but_H_ang": 0.56, "bader_charge_e": 0.19, "atoms'_Hirshfeld_moments_muB": [0.0], "moment_of_the_cell_muB": 1.0, "highest_filled_and_lowest_empty_level_on_the_mesh_from_the_vacuum_eV": [-4.75, -4.3]}}, "free_atom's_unpaired_electrons": {"r²SCAN+rVV10": 3.0, "PBEsol": 3.0, "rev-vdW-DF2": 3.0, "HSE06+D3(BJ)": 3.0}, "clean_slab_in_r²SCAN+rVV10": {"band_edges_from_the_vacuum_on_a_2x2_mesh_through_Gamma_eV": [-4.95, -4.65]}, "other_runs": "Those of the lone adatom, the clean slab and the other references are in this pair's record of two atoms, and each smaller cluster's in its own.", "notes_on_the_results": {"doubts": ["Under the lone adatom, a slab atom over 4.5 Å away moved by 0.5 Å, so its energy may include a change of the surface itself.", "The lone adatom is only metastable. A separate search found one that stretches or opens a bond of the surface, and is more strongly bound by 0.22 eV in r²SCAN+rVV10 (9% of its binding)."]}, "run_times": ["relaxations with a learned potential, and not DFT, 5 runs (77 atoms): 1 to 26 s each on one shared H100.", "search for a cluster's structures on the learned potential PET-MAD-S v1.6.0 (77 atoms): 435 s on 8 vCPUs (Intel Xeon).", "search for a cluster's structures on the learned potential PET-OMat-S v1.0.0 (77 atoms): 264 s on 8 vCPUs (Intel Xeon).", "r²SCAN+rVV10 points of a first look at a cluster, in the DFT code, 12 runs (77 atoms): 10 to 18 s each on one H100.", "r²SCAN+rVV10 points of a first look at a cluster (first steps chosen on PET-MAD-S v1.6.0, corrected to them), in the DFT code, 10 runs (77 atoms): 19 to 26 s each on one H100.", "r²SCAN+rVV10 points of a first look at a cluster (first steps chosen on PET-OMat-S v1.0.0, corrected to them), in the DFT code, 3 runs (77 atoms): 18 to 21 s each on one H100.", "r²SCAN+rVV10 points that relax a cluster (first steps chosen on PET-MAD-S v1.6.0, corrected to them), in the DFT code, 3 runs (77 atoms): 16 to 29 s each on one H100.", "r²SCAN+rVV10 points that relax a cluster, in the DFT code (77 atoms): 13 s on one H100.", "r²SCAN+rVV10 points that relax a cluster (first steps chosen on PET-OMat-S v1.0.0, corrected to them), in the DFT code (77 atoms): 35 s on one H100.", "r²SCAN+rVV10 points that relax a cluster, with the search for lower states (first steps chosen on PET-MAD-S v1.6.0, corrected to them), in the DFT code (77 atoms): 48 s on one H100.", "r²SCAN+rVV10 points that relax a cluster, with the search for lower states, in the DFT code (77 atoms): 26 s on one H100.", "PBEsol points that relax a cluster, with the search for lower states (first steps chosen on PET-MAD-S v1.6.0, corrected to them), in the DFT code (77 atoms): 51 s on one H100.", "rev-vdW-DF2 points that relax a cluster, with the search for lower states (first steps chosen on PET-MAD-S v1.6.0, corrected to them), in the DFT code (77 atoms): 45 s on one H100.", "r²SCAN+rVV10 single points of a cluster lifted off its slab, with the search for lower states, in the DFT code, 2 runs (5 atoms): 12 to 15 s each on one H100.", "PBEsol points that relax a cluster, with the search for lower states, in the DFT code (77 atoms): 23 s on one H100.", "rev-vdW-DF2 points that relax a cluster, with the search for lower states, in the DFT code (77 atoms): 30 s on one H100."]}